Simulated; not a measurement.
{"formula": "Gd2MgRhO6", "space_group": "P2_1/c", "property": "magnetic ground state among collinear orders", "method": {"name": "r²SCAN", "program": "dft", "known_error": "On compounds whose moments are Gd's in our tests, it told rightly whether a magnet has a net moment or is an antiferromagnet in 74 of 88, and gave a net moment to 14 of the 68 antiferromagnets. Its competing phases and elements may have used any of our builds. Put on one zero, their energies agreed within 0.13 meV per atom in nine of ten, but about one magnetic run in fifty ended in another state."}, "notes": ["The moments are spins alone, and a site's is that within a sphere whose radius is about 0.4 of its atom's shortest bond. That holds only a third to three quarters of a 4d or 5d ion's spin.", "A label such as O1 counts that element's sites, in the structure's order.", "The polarisation is averaged over about 0.1 eV.", "Without a U, r²SCAN can turn an insulating oxide or halide with moments into a metal.", "r²SCAN can give a metal moments that are too large, or that the real one lacks, and can choose the wrong order."], "caution": "Some of these results are doubtful; see the notes after them.", "structure": {"cell": {"a": 5.353, "b": 5.666, "c": 9.352, "beta": 125.17}, "sites": [["Gd", "4e", 0.2684, 0.0687, 0.7478], ["Mg", "2a", 0, 0, 0], ["Rh", "2d", 0.5, 0, 0.5], ["O", "4e", 0.1462, 0.0344, 0.2535], ["O", "4e", 0.2495, 0.6973, 0.0562], ["O", "4e", 0.3699, 0.2038, 0.0557]], "relaxed_in": "r²SCAN", "starting_structure": "a guess, made by putting other elements into another crystal's structure, and relaxing or resizing it with learned potentials"}, "values": {"magnetic_order": "ferrimagnetic", "kind_of_order_is_decided_in_this_method": false, "net_moment_μB_per_formula_unit": 13.0, "magnetisation_T": 1.31, "site_moments_μB": {"Gd": 6.85, "Rh": -0.5, "O1": -0.09, "O2": -0.03, "O3": -0.08}, "spin_polarisation_at_fermi_level_percent": 100, "whole_band_gap_of_the_insulating_spin_eV": 2.6, "list_of_orders": [{"order": "the ground state's order (spins opposed in none of the Rh–Rh pairs at 5.36 Å, none of the Gd–Gd pairs at 3.75 Å, none at 3.87 Å and all of the Gd–Rh pairs at 3.12 Å)", "energy_meV_per_magnetic_atom": -12.3}, {"order": "spins opposed in all of the Rh–Rh pairs at 5.36 Å, none of the Gd–Gd pairs at 3.75 Å, all at 3.87 Å and all of the Gd–Rh pairs at 3.12 Å", "energy_meV_per_magnetic_atom": -11.7}, {"order": "spins opposed in none of the Rh–Rh pairs at 5.36 Å, half of the Gd–Gd pairs at 3.75 Å, half at 3.87 Å and 3/4 of the Gd–Rh pairs at 3.12 Å", "energy_meV_per_magnetic_atom": -10.0}, {"order": "parallel spins", "energy_meV_per_magnetic_atom": 0}]}, "ground_state": {"method": "r²SCAN", "program": "dft", "energy_above_hull_meV_per_atom": 2}, "notes_on_the_results": {"notes": ["By their coarse meshes of k-points, the list's energies can be several meV off.", "The magnetic order is undecided, since the lowest states are too close to rank with confidence. One of them has opposed spins and no net moment, and the values are for another.", "This is the lowest state found from 18 collinear starts. The list's distances and energies, per Gd, are from rougher runs with fewer k-points, on the structure relaxed from parallel spins. With the two compared states relaxed and with the full k-points, this state lies 12.6 meV per Gd below parallel spins. The gap depends on the order: in r²SCAN and on the same k-points, another state, with opposed spins and no net moment, has a gap of 0.24 eV. The list leaves out further states, from −8.0 up.", "It is a half-metal, with its gap in the minority spin.", "The ground state leaves out spin–orbit coupling, which is strong on Rh, and can change or remove the moments, and with them the order and any gap."]}}